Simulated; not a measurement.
{"formula": "AgS2IO8", "space_group": "C2/m", "property": "effective masses", "method": {"name": "r²SCAN+rVV10 without spin–orbit coupling or phonons, as the bare bands' conductivity masses, averaged over each edge's carriers at 300 K", "program": "The DFT code and BoltzTraP2 26.3.1", "known_error": "We have no test on bands as narrow as its holes', whose masses depend strongly on the functional, and whose real carriers often hop as small polarons, while in our tests the electrons' masses of 12 semiconductors were 8% off HSE06's."}, "notes": ["A carrier's mass is the harmonic mean over directions.", "The distance to the next band is the least at one k-point, among the states within 0.1 eV of the edge.", "Spin–orbit coupling on its heavy atoms can change the masses markedly.", "Coordinates of k are in the reciprocal axes of the conventional cell.", "The remaining notes are on the crystal's structure and ground state.", "r²SCAN+rVV10 puts Cu's and Ag's filled d levels too high, so such a compound's gap is typically 0.8 to 1.5 eV too narrow, and can close.", "With spin–orbit coupling a gap in r²SCAN+rVV10 is usually too narrow, so it needn't be nearer the real one than the gap without."], "caution": "The crystal's structure or ground state is in some doubt; see the notes after the results.", "values": {"electron_mass_mₑ": 1.0, "electron_masses_by_direction_mₑ": {"along b": 0.42, "normal to the ab plane": 1.8, "along a": 30}, "electron_density_of_states_mass_mₑ": 3.7, "effective_density_of_conduction_states_at_300_K_per_cm3": 1.8e+20, "conduction_bottom_at": "zone-boundary point k = (1, 0, 0)", "distance_to_the_next_conduction_band_eV": 0.53, "hole_mass_mₑ": 3.7, "hole_masses_by_direction_mₑ": {"at 8° from a": 1.9, "at 8° from the normal to the ab plane": 5.6, "along b": 8.6}, "hole_density_of_states_mass_mₑ": 4.0, "effective_density_of_valence_states_at_300_K_per_cm3": 2e+20, "valence_top_at": "Γ", "distance_to_the_next_valence_band_eV": 0.63}, "structure": {"cell": {"a": 9.578, "b": 5.223, "c": 7.788, "beta": 121.98}, "sites": [["Ag", "2a", 0, 0, 0], ["S", "4i", 0.3963, 0, 0.2027], ["I", "2c", 0, 0, 0.5], ["O", "4i", 0.2772, 0, 0.2635], ["O", "4i", 0.3356, 0, 0.9897], ["O", "8j", 0.0136, 0.2695, 0.2998]], "relaxed_in": "r²SCAN+rVV10", "starting_structure": "a guess, made by putting other elements into another crystal's structure, and relaxing or resizing it with learned potentials"}, "ground_state": {"method": "r²SCAN+rVV10", "program": "dft", "energy_above_hull_meV_per_atom": 0, "magnetic_order": "none"}, "notes_on_the_results": {"notes": ["The remaining notes are on the crystal's structure and ground state.", "The crystal's relaxation began in space group C2 with 12 atoms in the primitive cell, and ended within 0.03 Å of the higher symmetry of space group C2/m.", "The crystal's strongest bonds, judged by their lengths, formed layers before its relaxation, and now form a three-dimensional network."]}, "run_times": {"this_property": ["r²SCAN+rVV10 single point with band energies, 5 runs (12 atoms, 60 k-points): from 6 s (bands at 93 k-points) to 36 s (bands at 320 k-points) on 16 vCPUs, summing to 89 s.", "BoltzTraP2, band interpolation and Boltzmann transport (12 atoms, 2 bands, 606 irreducible k-points): 7 s on 4 vCPUs (Intel Xeon).", "Together these used 24 vCPU-minutes."]}}